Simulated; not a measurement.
{"material": "P6₃/mmc Os(10-10) on Pm-3m BaZrO₃(100)", "family": "metals on semiconductors and insulators", "design": {"substrate": "BaZrO3", "film": "Os", "fit": 1}, "method": "One abrupt interface between two stoichiometric slabs in vacuum, at 0 K, with the film strained to the substrate. Each crystal was relaxed beforehand in r²SCAN+rVV10 in VASP. The learned potential PET-MAD ranked its faces and endings, and with D3 chose the arrangement, and but for a ferromagnet set the film's thinning and inner displacements and each slab's far face, which DFT holds as they are. r²SCAN+rVV10 in our DFT code (PAW, 480 eV, dipole correction) relaxed up to 6 Å on each side of the interface, and the same atoms of each slab alone, for up to three pairs of endings. The values are those of the pair with the highest work of separation less what its two cuts cost in the potential. Band edges are those of the unstrained bulk crystals in HSE06, plus any spin–orbit shift from r²SCAN in VASP, lined up by the atoms' potentials in each slab's middle, and followed to the interface along any field there.", "check_against_measurements": {"summary": "The barriers were compared with published measurements on 249 pairs, whatever face was measured and with a pair's two barriers related by its measured gap, and were 0.45 eV off for electrons and 0.53 for holes (root mean square), with the largest misses on wide gaps. Their differences between two substrates under one metal beat predicting none, though for electrons only narrowly without the gaps of over 5 eV, but those between two metals on one substrate didn't: they were 0.44 eV off against 0.38, though 70% of those measured at 0.2 eV or more had the right sign. The works were compared with those of 62 pairs, mostly from liquid drops on ceramics or glass and then raised by 28% (the median by which the solid metals' calculated surface energies exceed their liquids' measured surface tensions), and were 0.76 J/m² too high on average, most of all on nitrides, SiC and diamond, and their differences were worse than predicting none (1.04 against 0.54 J/m²). The dipole is unchecked. Where two metals' barriers were calculated to differ by 0.65 eV or more, the measured difference was typically a third of that, so a ranking of metals is the calculation's, and may not hold in real contacts. The 25 electron barriers that were calculated at 0.6 eV or less, with 1.5 eV or more for holes, were 0.5 eV too low on average. About a fifth of the library was added after this comparison: most of its magnets, ordered alloys and semimetals, every crystal of over 24 atoms, and those with Pr, Nd or a noble gas. Eleven electron barriers with those metals, seven of them Cr's, were then 0.77 eV off, or 0.43 without Cr on BN, which was 2.2 eV too low. Three more were stopped unfinished.", "properties": {"electron barrier": {"bar": "missed, with an error in a change of substrate of 0.63 eV, against a bar of 0.40 and 1.31 for predicting no change", "least_change_taken_as_resolved": "0.65 eV"}, "hole barrier": {"bar": "missed, with an error in a change of substrate of 0.80 eV, against a bar of 0.40 and 1.71 for predicting no change", "least_change_taken_as_resolved": "0.8 eV"}}, "failed": {"a barrier's change between two metals on one substrate": "an error of 0.44 eV, against a bar of 0.40 and 0.38 for predicting no change", "work of separation": "an error in a change of 1.04 J/m², against a bar of 0.45 and 0.54 for predicting no change"}}, "known_limit": "Against measurements of liquid metals on crystals with a gap, this method's works of separation did worse than predicting no change. They are those of ideal, clean faces, and can be many times the measured ones, above all on diamond, SiC and nitrides. Where a line on other endings gives only their values, their warnings weren't printed. Such an ending may have a field, charge in its bands, next to no gap or rearranged atoms, as about half of those in a test of junctions did.", "warnings": ["Nothing tests whether the two crystals would react, or whether this interface could be grown. Other faces, endings or oxygen contents can give very different values."], "substrate": {"formula": "BaZrO3", "space_group": "Pm-3m", "lattice_lengths_A": [4.195, 4.195, 4.195], "face": "(100)", "cells_in_the_ending": 1, "outer_planes_before_relaxing": "ZrO₂, BaO at 2.1 Å", "hse06_gap_eV": 4.68, "spin_orbit_coupling_included": true, "bare_ionisation_energy_eV": 6.45, "bare_electron_affinity_eV": 1.77}, "film": {"formula": "Os", "space_group": "P6_3/mmc", "lattice_lengths_A": [2.728, 2.728, 4.315], "face": "(10-10)", "cells_in_the_ending": 1, "outer_planes_before_relaxing": "Os, Os at 0.8 Å, Os at 2.4 Å", "bare_work_function_eV": 5.16}, "fit": "3 cells of Os(10-10) on 2 of BaZrO₃(100), with [0001] along [010], in 35.2 Å² and 80 atoms; the film is strained by +2.5% and −2.8% in the plane and +0.1% along its normal", "values": {"electron_barrier_eV": 2.06, "hole_barrier_eV": 2.62, "work_of_separation_J_per_m2": 2.01, "shortest_distance_across_A": 2.14, "interface_dipole_eV": 1.34}, "standard_errors": {}, "definitions": {"electron_barrier_eV": "The substrate's conduction edge less the Fermi level.", "hole_barrier_eV": "The Fermi level less the substrate's valence edge.", "work_of_separation_J_per_m2": "The energy to part the interface into two relaxed slabs, with the film still strained.", "shortest_distance_across_A": "The shortest distance between an atom of the substrate and one of the film.", "interface_dipole_eV": "How far joining raises the film's levels against the substrate's, from where a common vacuum level puts them."}, "search": ["the learned potential PET-MAD, with D3's dispersion, relaxed 32 placings of 2 pairs of endings, and has a work of separation of 2.05 J/m² for this one", "BaZrO₃ ends, before relaxing and in one cell of its face, in ZrO₂, BaO at 2.1 Å", "Os ends, before relaxing and in one cell of its face, in Os, Os at 0.8 Å, Os at 2.4 Å"], "other_endings": ["in the same DFT with BaZrO₃ ending in BaO, ZrO₂ at 2.1 Å, which ranks 0.22 J/m² behind: electron barrier 1.00 eV, hole barrier 3.68 eV, dipole +3.98 eV and work of separation 1.80 J/m²"], "bonding": "shortest distance across 2.14 Å (Os–O, the film's atom first); contacts within 1.17 times their covalent radii and 0.7 Å of both atoms' shortest: Os–O 5.7 per nm² at 2.14 Å, Os–Zr 22.7 per nm² at 3.03–3.73 Å", "structure": {"cell_A": [[4.195, 0.0, 0.0], [0.0, 8.389, 0.0], [0.0, 0.0, 44.8]], "symbols": "Ba O Zr O O Ba O Zr O O Ba O Zr O O Ba O Zr O O Ba O Zr O O Ba O Zr O O Ba O Zr O O Ba O Zr O O Ba O Zr O O Ba O Zr O O Os Os Os Os Os Os Os Os Os Os Os Os Os Os Os Os Os Os Os Os Os Os Os Os Os Os Os Os Os Os", "substrate_atoms": 50, "positions_from_the_learned_potential_A": [[0.01, 0.0, 7.01], [2.09, 2.09, 6.86], [2.1, 2.1, 8.9], [4.19, 2.09, 8.93], [2.1, 8.39, 8.93], [0.0, 8.39, 11.08], [2.1, 2.1, 11.06], [2.1, 2.1, 13.14], [0.0, 2.1, 13.14], [2.1, 0.0, 13.14], [0.0, 0.0, 15.24], [2.1, 2.1, 15.24], [2.1, 2.1, 17.34], [0.0, 2.1, 17.34], [2.1, 0.0, 17.34], [0.0, 0.0, 19.44], [2.1, 2.1, 19.44], [2.1, 2.1, 21.53], [0.0, 2.1, 21.54], [2.1, 8.39, 21.51], [0.01, 0.0, 23.61], [2.1, 2.15, 23.63], [2.1, 2.05, 25.71], [0.0, 1.89, 25.76], [2.1, 0.0, 25.35], [0.01, 4.2, 7.01], [2.09, 6.29, 6.86], [2.1, 6.29, 8.9], [4.19, 6.29, 8.93], [2.1, 4.19, 8.93], [0.0, 4.19, 11.08], [2.1, 6.29, 11.06], [2.1, 6.29, 13.14], [0.0, 6.29, 13.14], [2.1, 4.19, 13.14], [0.0, 4.19, 15.24], [2.1, 6.29, 15.24], [2.1, 6.29, 17.34], [0.0, 6.29, 17.34], [2.1, 4.19, 17.34], [0.0, 4.19, 19.44], [2.1, 6.29, 19.44], [2.1, 6.29, 21.53], [4.19, 6.28, 21.54], [2.1, 4.19, 21.49], [0.01, 4.2, 23.62], [2.1, 6.25, 23.63], [2.1, 6.35, 25.71], [0.0, 6.51, 25.76], [2.1, 4.2, 25.49], [2.1, 2.8, 37.94], [0.01, 1.41, 37.27], [2.11, 1.41, 35.71], [0.01, 0.01, 34.92], [2.11, 2.81, 33.32], [0.01, 1.4, 32.55], [2.11, 1.39, 30.94], [0.01, 0.01, 30.14], [2.11, 2.82, 28.64], [0.01, 1.46, 27.83], [2.1, 5.6, 37.94], [0.01, 4.2, 37.27], [2.11, 4.2, 35.71], [0.01, 2.8, 34.92], [2.11, 5.6, 33.32], [0.01, 4.2, 32.55], [2.11, 4.2, 30.97], [0.01, 2.79, 30.17], [2.11, 5.59, 28.64], [0.01, 4.2, 27.95], [2.1, 0.01, 37.94], [0.01, 7.0, 37.27], [2.11, 7.0, 35.71], [0.01, 5.6, 34.92], [2.11, 0.01, 33.32], [0.01, 7.0, 32.55], [2.11, 7.01, 30.94], [0.01, 5.62, 30.17], [2.11, 0.01, 28.56], [0.01, 6.95, 27.83]], "relaxed_positions_A": [[0.01, 0.0, 7.01], [2.09, 2.09, 6.86], [2.1, 2.1, 8.9], [4.19, 2.09, 8.93], [2.1, 8.39, 8.93], [0.0, 8.39, 11.08], [2.1, 2.1, 11.06], [2.1, 2.1, 13.14], [0.0, 2.1, 13.14], [2.1, 0.0, 13.14], [0.0, 0.0, 15.24], [2.1, 2.1, 15.24], [2.1, 2.1, 17.34], [0.0, 2.1, 17.34], [2.1, 0.0, 17.34], [0.0, 0.0, 19.44], [2.1, 2.1, 19.44], [2.1, 2.1, 21.53], [0.0, 2.11, 21.55], [2.1, 8.39, 21.53], [0.0, 0.0, 23.6], [2.1, 2.16, 23.63], [2.1, 2.04, 25.71], [0.0, 1.92, 25.74], [2.1, 0.0, 25.36], [0.01, 4.2, 7.01], [2.09, 6.29, 6.86], [2.1, 6.29, 8.9], [4.19, 6.29, 8.93], [2.1, 4.19, 8.93], [0.0, 4.19, 11.08], [2.1, 6.29, 11.06], [2.1, 6.29, 13.14], [0.0, 6.29, 13.14], [2.1, 4.19, 13.14], [0.0, 4.19, 15.24], [2.1, 6.29, 15.24], [2.1, 6.29, 17.34], [0.0, 6.29, 17.34], [2.1, 4.19, 17.34], [0.0, 4.19, 19.44], [2.1, 6.29, 19.44], [2.1, 6.29, 21.53], [4.2, 6.28, 21.55], [2.1, 4.2, 21.49], [0.0, 4.2, 23.62], [2.1, 6.23, 23.63], [2.1, 6.35, 25.71], [0.0, 6.48, 25.74], [2.1, 4.2, 25.57], [2.1, 2.8, 37.94], [0.01, 1.4, 37.27], [2.1, 1.4, 35.71], [0.0, 0.0, 34.92], [2.1, 2.8, 33.32], [0.01, 1.4, 32.54], [2.1, 1.39, 30.93], [0.01, 0.0, 30.12], [2.1, 2.81, 28.65], [0.0, 1.48, 27.83], [2.1, 5.6, 37.94], [0.01, 4.2, 37.27], [2.1, 4.2, 35.71], [0.0, 2.8, 34.92], [2.1, 5.6, 33.32], [0.01, 4.2, 32.56], [2.1, 4.2, 30.97], [0.01, 2.78, 30.17], [2.1, 5.59, 28.65], [0.01, 4.2, 27.91], [2.1, 0.01, 37.94], [0.01, 7.0, 37.27], [2.1, 7.0, 35.71], [0.0, 5.6, 34.92], [2.1, 0.01, 33.32], [0.01, 7.0, 32.54], [2.1, 7.01, 30.93], [0.01, 5.62, 30.17], [2.1, 0.01, 28.55], [0.0, 6.92, 27.83]], "largest_force_eV_per_A": 0.077}, "run_times": ["structure search with the learned potential PET-MAD and D3 (80 atoms): 109 s on 16 vCPUs (Intel Xeon).", "r²SCAN+rVV10 potentials and edges of a bulk crystal in our DFT code (5 atoms): 5 s on 16 vCPUs (AMD EPYC).", "HSE06 band edges of a bulk crystal in our DFT code (5 atoms): 5 s on 16 vCPUs (AMD EPYC).", "r²SCAN+rVV10 relaxation of a slab in our DFT code, 5 runs (30 to 80 atoms): 29 to 242 s each on 16 vCPUs (AMD EPYC, Intel Xeon).", "r²SCAN+rVV10 single point of a slab in our DFT code, 5 runs (30 to 80 atoms): 25 to 240 s each on 16 vCPUs (AMD EPYC, Intel Xeon)."]}